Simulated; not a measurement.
{"formula": "Li5MnN4", "space_group": "Pmmn", "property": "Bader charges", "method": {"name": "r²SCAN, with Bader's analysis of the density", "program": "our DFT code", "known_error": "In our tests on over 100 crystals, our DFT code's and VASP's mean charges of an element differed by 0.01 e in the median, and by about 0.3 e at most, in perchlorates, where our DFT code's match a calculation with all the electrons."}, "notes": ["A Bader charge is not an oxidation state: in a salt it's usually smaller, and in an alloy it also counts how the atoms share the space.", "Our own script averages the atoms' charges, and gives any maximum of the density on a bond between two like atoms of a non-metal or metalloid to those atoms.", "The remaining notes are on the crystal's structure and ground state.", "The gap in r²SCAN is typically 20 to 30% too narrow, by our tests."], "values": {"mean_charges_e": {"Li": 0.87, "Mn": 1.61, "N": -1.49}, "mean_basin_volumes_Å3": {"Li": 3.1, "Mn": 7.8, "N": 18.6}}, "structure": {"origin_choice": 2, "cell": {"a": 6.339, "b": 6.436, "c": 4.796}, "sites": [["Li", "2a", 0.25, 0.25, 0.1828], ["Li", "8g", 0.0072, 0.5482, 0.2563], ["Mn", "2b", 0.25, 0.75, 0.7801], ["N", "4e", 0.25, 0.53, 0.9736], ["N", "4f", 0.5285, 0.25, 0.4145]], "relaxed_in": "r²SCAN", "starting_structure": "a guess, made by putting other elements into another crystal's structure, and relaxing or resizing it with learned potentials"}, "ground_state": {"method": "r²SCAN", "program": "our DFT code", "energy_above_hull_meV_per_atom": 19, "magnetic_order": "none"}, "run_times": {"this_property": ["Our DFT code, r²SCAN single point with Bader charges (20 atoms, 200 k-points): 37 s on 4 vCPUs (Intel Xeon)."]}}